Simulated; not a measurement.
{"formula": "Ba11InSb9", "space_group": "Iba2", "property": "effective masses", "method": {"name": "r²SCAN+rVV10 without spin–orbit coupling or phonons, as the bare bands' conductivity masses, averaged over each edge's carriers at 300 K", "program": "The DFT code and BoltzTraP2 26.3.1", "known_error": "In our tests against HSE06 with spin–orbit coupling, r²SCAN's mean masses were 8% off for the electrons of 12 semiconductors and 13% off for the holes of nine, which were mostly too light."}, "notes": ["A carrier's mass is the harmonic mean over directions.", "The distance to the next band is the least at one k-point, among the states within 0.1 eV of the edge.", "Spin–orbit coupling on its heavy atoms can change the masses markedly.", "Coordinates of k are in the reciprocal axes of the conventional cell.", "The remaining notes are on the crystal's structure and ground state.", "Without spin–orbit coupling, a narrow gap in r²SCAN+rVV10 of a compound of Sb, Te, Hg or Tl can be too wide as well as too narrow."], "structure": {"cell": {"a": 13.026, "b": 13.701, "c": 18.47}, "sites": [["Ba", "4a", 0, 0, 0], ["Ba", "8c", 0.0724, 0.2767, 0.0258], ["Ba", "8c", 0.0933, 0.2702, 0.3397], ["Ba", "8c", 0.156, 0.1706, 0.6821], ["Ba", "8c", 0.1842, 0.446, 0.5554], ["Ba", "8c", 0.1864, 0.4397, 0.8146], ["In", "4a", 0, 0, 0.2887], ["Sb", "4b", 0, 0.5, 0.4321], ["Sb", "8c", 0.0325, 0.4006, 0.1863], ["Sb", "8c", 0.1226, 0.1112, 0.1811], ["Sb", "8c", 0.1419, 0.1343, 0.8695], ["Sb", "8c", 0.1795, 0.1786, 0.4998]], "relaxed_in": "r²SCAN+rVV10", "starting_structure": "a guess, made by putting other elements into another crystal's structure, and relaxing or resizing it with learned potentials"}, "values": {"electron_mass_mₑ": 1.9, "electron_masses_by_direction_mₑ": {"along c": 1.3, "along b": 1.3, "along a": 11}, "electron_density_of_states_mass_mₑ": 3.5, "effective_density_of_conduction_states_at_300_K_per_cm3": 1.7e+20, "conduction_bottom_at": "zone-boundary point k = (0.5, 0.5, 0)", "distance_to_the_next_conduction_band_eV": 0.0, "hole_mass_mₑ": 0.4, "hole_masses_by_direction_mₑ": {"along a": 0.23, "along c": 0.52, "along b": 0.75}, "hole_density_of_states_mass_mₑ": 0.4, "effective_density_of_valence_states_at_300_K_per_cm3": 6.4e+18, "valence_top_at": "Γ", "distance_to_the_next_valence_band_eV": 0.16}, "ground_state": {"method": "r²SCAN+rVV10", "program": "dft", "energy_above_hull_meV_per_atom": 0, "magnetic_order": "none"}, "run_times": {"this_property": ["r²SCAN+rVV10 single point with band energies, 7 runs (42 atoms, 8 k-points): from 17 s (bands at 1 k-point) to 18 min (bands at 320 k-points) on 16 vCPUs, summing to 53 min.", "BoltzTraP2, band interpolation and Boltzmann transport (42 atoms, 13 bands, 434 irreducible k-points): 10 s on 4 vCPUs (AMD EPYC).", "Together these used 14 vCPU-hours."]}}